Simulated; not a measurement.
{"material": "F-43m AlAs(110) on R32 Ga₇Te₁₀(01-12)", "family": "junctions of semiconductors and insulators", "design": {"substrate": "Ga7Te10", "film": "AlAs", "fit": 1}, "method": "One abrupt interface between two stoichiometric slabs in vacuum, at 0 K, with the film strained to the substrate. Indices are on the axes of each space group's standard setting. Each crystal was relaxed beforehand in r²SCAN+rVV10 in VASP. The learned potential PET-MAD ranked its faces and endings, and with D3 chose the arrangement, and but for magnetic metals and some other magnets set the film's thinning and inner displacements and each slab's far face, which DFT holds as they are. r²SCAN+rVV10 in our DFT code (PAW, 480 eV, dipole correction) relaxed up to 6 Å on each side of the interface, and the same atoms of each slab alone, for up to three pairs of endings. The values are those of the pair with the highest work of separation less the cost of its two cuts, which is the potential's less what the bare slabs gain in DFT. Band edges are those of the unstrained bulk crystals in HSE06, plus any spin–orbit shift from r²SCAN in VASP, lined up by the atoms' potentials in each slab's middle, and followed to the interface along any field there.", "check_against_measurements": {"summary": "The valence offsets were compared with published measurements on 103 pairs, whatever face was measured, and the conduction offsets on 40, many of them derived from measured gaps. They were 0.91 and 0.93 eV off (root mean square). Half of the valence offsets were within 0.38 eV, but 19 missed by over 1 eV, and the worst by 3.9 eV. Sorted afterwards, those with a face that is said to be made neutral by a partly filled plane, or with a warning of a field, did no better than predicting no change, and those with a gap of over 6 eV were about 1.2 eV off. The work and the dipole are unchecked. About a fifth of the library was added after this comparison: most of its magnets, ordered alloys and semimetals, every crystal of over 24 atoms, and those with Pr, Nd or a noble gas.", "properties": {"valence offset": {"bar": "missed, with a mean error in a change of 0.92 eV, against a bar of 0.35 and 1.76 for predicting no change", "least_change_taken_as_resolved": "0.95 eV"}, "conduction offset": {"bar": "missed, with a mean error in a change of 0.70 eV, against a bar of 0.35 and 1.42 for predicting no change", "least_change_taken_as_resolved": "0.95 eV"}}}, "known_limit": "Our DFT code often warns that a k-mesh, which is shifted off Γ, lacks the crystal's symmetry. For 107 bulk crystals with that warning, the HSE06 gaps were within 0.1 eV of VASP's. Its effect on the slabs is untested.", "warnings": ["Only those faces of Ga₇Te₁₀ that have small cells were tried, so it may have one of lower energy.", "Nothing tests how far the two crystals would react in time, or whether this interface could be grown. Other faces, endings or oxygen contents can give very different values."], "caution": "Some of these results are doubtful; see the notes after them.", "substrate": {"formula": "Ga7Te10", "space_group": "R32", "lattice_lengths_A": [14.383, 14.383, 17.891], "face": "(01-12)", "cells_in_the_ending": 1, "outer_planes_before_relaxing": "Te, Ga₂Te at 0.7 Å, GaTe at 1.1 Å, Te₂ at 1.6 Å (the cut goes through a plane of Te₂, and leaves it partly filled, with Te)", "on_the_relaxed_bare_face": "each element's outermost atom lies at a depth of 0.0 Å for Te and 1.4 Å for Ga", "hse06_gap_eV": 1.49, "r2scan_rvv10_gap_without_spin_orbit_coupling_eV": 1.15, "spin_orbit_coupling_included": true, "bare_ionisation_energy_eV": 5.57, "bare_electron_affinity_eV": 4.08}, "film": {"formula": "AlAs", "space_group": "F-43m", "lattice_lengths_A": [5.667, 5.667, 5.667], "face": "(110)", "cells_in_the_ending": 1, "outer_planes_before_relaxing": "AlAs, AlAs at 2.0 Å", "on_the_relaxed_bare_face": "each element's outermost atom lies at a depth of 0.0 Å for As and 0.6 Å for Al", "note": "The lattice lengths are the unstrained crystal's, and the bare levels the strained film's.", "hse06_gap_eV": 1.98, "r2scan_rvv10_gap_without_spin_orbit_coupling_eV": 1.76, "spin_orbit_coupling_included": true, "bare_ionisation_energy_eV": 5.92, "bare_electron_affinity_eV": 3.94}, "fit": "6 cells of AlAs(110) on 1 of Ga₇Te₁₀(01-12), with [1-1-1] along [01-1-1], in 147.0 Å² and 244 atoms; the film is strained by +4.2% and +3.6% in the plane and −1.9% along its normal", "values": {"valence_offset_eV": -0.65, "conduction_offset_eV": -0.16, "work_of_separation_J_per_m2": 0.62, "shortest_distance_across_A": 2.43, "interface_dipole_eV": -0.3, "alignment": "staggered (type II), with the lower conduction edge in AlAs and the higher valence edge in Ga₇Te₁₀"}, "standard_errors": {"valence_offset_eV": 0.1, "conduction_offset_eV": 0.1, "interface_dipole_eV": 0.1}, "definitions": {"valence_offset_eV": "The film's valence edge less the substrate's.", "conduction_offset_eV": "The film's conduction edge less the substrate's.", "work_of_separation_J_per_m2": "The energy to part the interface into two relaxed slabs, with the film still strained.", "shortest_distance_across_A": "The shortest distance between an atom of the substrate and one of the film.", "interface_dipole_eV": "How far joining raises the film's levels against the substrate's, from where a common vacuum level puts them.", "standard_errors": "Rough allowances for tied endings, a field in a slab, charge in r²SCAN's bands or a semimetal's gap on the k-mesh. They aren't statistical, and leave out the method's own error."}, "search": ["the learned potential PET-MAD, with D3's dispersion, relaxed 32 placings, and has a work of separation of 0.62 J/m² for this one", "Ga₇Te₁₀ ends, before relaxing and in one cell of its face, in Te, Ga₂Te at 0.7 Å, GaTe at 1.1 Å, Te₂ at 1.6 Å (the cut goes through a plane of Te₂, and leaves it partly filled, with Te)", "AlAs ends, before relaxing and in one cell of its face, in AlAs, AlAs at 2.0 Å"], "other_endings": [], "bonding": "shortest distance across 2.43 Å (Al–Ga, the film's atom first); contacts within 1.17 times their covalent radii and 0.7 Å of both atoms' shortest: Al–Ga 0.7 per nm² at 2.43 Å, As–Ga 2.0 per nm² at 2.43–2.54 Å, As–Te 1.4 per nm² at 2.62–2.78 Å, Al–Te 2.7 per nm² at 2.64–2.81 Å", "structure": {"cell_A": [[10.224, 0.0, 0.0], [0.0, 14.383, 0.0], [0.0, 0.0, 60.48]], "symbols": "Te Ga Ga Te Ga Te Te Te Te Ga Te Te Te Ga Te Ga Ga Ga Ga Te Ga Te Te Te Ga Te Te Te Te Ga Te Ga Ga Te Te Ga Ga Te Ga Te Te Te Te Ga Te Te Te Ga Te Ga Ga Ga Ga Te Ga Te Te Te Ga Te Te Te Te Ga Te Ga Ga Te Te Ga Ga Te Ga Te Te Te Te Ga Te Te Te Ga Te Ga Ga Ga Ga Te Ga Te Te Te Ga Te Te Te Te Ga Te Ga Ga Te Te Ga Ga Te Ga Te Te Te Te Ga Te Te Te Ga Te Ga Ga Ga Ga Te Ga Te Te Te Ga Te Te Te Te Ga Te Ga Ga Te Al As Al As Al As Al As Al As Al As Al As Al As Al As Al As Al As Al As Al As Al As Al As Al As Al As Al As Al As Al As Al As Al As Al As Al As Al As Al As Al As Al As Al As Al As Al As Al As Al As Al As Al As Al As Al As Al As Al As Al As Al As Al As Al As Al As Al As Al As Al As Al As Al As Al As Al As Al As Al As Al As", "substrate_atoms": 136, "positions_from_the_learned_potential_A": [[0.3, 5.99, 7.36], [9.06, 10.29, 8.47], [4.65, 3.67, 8.25], [7.86, 12.61, 8.19], [9.47, 0.11, 9.04], [7.32, 8.45, 8.58], [8.71, 2.45, 8.6], [4.73, 0.68, 8.96], [1.29, 10.12, 8.86], [1.19, 7.51, 9.11], [3.77, 7.21, 9.7], [2.02, 3.57, 9.83], [4.52, 11.44, 10.33], [6.68, 1.88, 10.18], [1.13, 13.74, 10.64], [6.94, 12.2, 10.73], [2.99, 1.35, 10.82], [8.12, 8.37, 11.04], [3.73, 4.99, 11.17], [10.02, 6.6, 11.31], [4.26, 9.13, 11.46], [6.25, 4.32, 11.0], [8.83, 10.8, 11.98], [7.22, 0.08, 12.11], [9.83, 0.29, 12.65], [9.84, 2.92, 12.7], [6.19, 7.91, 12.82], [2.18, 9.57, 13.09], [3.7, 1.23, 13.32], [1.04, 7.19, 13.56], [3.05, 5.44, 13.72], [7.16, 10.14, 13.94], [1.98, 3.02, 13.95], [0.32, 13.11, 14.57], [5.43, 11.93, 14.57], [8.88, 3.02, 15.18], [3.7, 10.14, 15.19], [7.81, 5.44, 15.41], [9.82, 7.19, 15.57], [7.16, 1.23, 15.81], [8.68, 9.57, 16.04], [4.67, 7.91, 16.31], [1.01, 2.89, 16.43], [1.06, 0.24, 16.52], [3.67, 0.0, 17.01], [2.02, 10.77, 17.16], [4.48, 4.23, 17.55], [6.59, 9.16, 17.65], [0.92, 6.57, 17.81], [6.93, 4.98, 17.89], [2.8, 8.41, 18.16], [7.96, 1.22, 18.24], [3.83, 12.18, 18.5], [9.83, 13.76, 18.59], [4.17, 1.97, 18.75], [6.27, 11.42, 18.84], [8.73, 3.58, 19.23], [7.08, 7.19, 19.38], [9.69, 7.43, 19.88], [9.75, 10.08, 19.96], [6.09, 0.72, 20.08], [2.08, 2.37, 20.36], [3.6, 8.42, 20.59], [0.93, 0.0, 20.83], [2.95, 12.63, 20.99], [7.05, 2.95, 21.21], [1.88, 10.21, 21.22], [0.21, 5.92, 21.83], [5.32, 4.74, 21.83], [8.77, 10.21, 22.44], [3.6, 2.95, 22.45], [7.7, 12.63, 22.68], [9.72, 0.0, 22.83], [7.05, 8.42, 23.07], [8.57, 2.37, 23.3], [4.56, 0.72, 23.58], [0.9, 10.08, 23.7], [0.96, 7.43, 23.78], [3.57, 7.19, 24.28], [1.92, 3.58, 24.43], [4.37, 11.42, 24.82], [6.48, 1.97, 24.91], [0.82, 13.76, 25.08], [6.82, 12.18, 25.16], [2.69, 1.22, 25.42], [7.85, 8.41, 25.51], [3.72, 4.98, 25.77], [9.72, 6.57, 25.85], [4.06, 9.16, 26.01], [6.17, 4.23, 26.11], [8.62, 10.77, 26.5], [6.98, 0.0, 26.65], [9.59, 0.24, 27.14], [9.64, 2.89, 27.23], [5.98, 7.91, 27.35], [1.97, 9.57, 27.63], [3.49, 1.23, 27.86], [0.83, 7.19, 28.09], [2.84, 5.44, 28.25], [6.94, 10.14, 28.48], [1.77, 3.02, 28.48], [0.11, 13.11, 29.1], [5.22, 11.93, 29.1], [8.66, 3.02, 29.71], [3.49, 10.14, 29.72], [7.59, 5.44, 29.94], [9.61, 7.19, 30.1], [6.95, 1.23, 30.34], [8.47, 9.57, 30.57], [4.34, 7.89, 30.86], [0.8, 2.95, 30.98], [0.97, 0.3, 31.0], [3.58, 0.39, 31.7], [1.85, 10.97, 31.6], [4.16, 4.38, 31.81], [6.33, 9.08, 32.1], [0.7, 6.66, 32.49], [6.63, 4.92, 32.31], [2.48, 8.63, 32.67], [7.69, 1.08, 32.86], [4.24, 12.24, 31.85], [9.75, 13.84, 33.07], [4.13, 2.5, 33.59], [5.89, 11.19, 33.46], [8.24, 3.5, 33.84], [7.01, 7.12, 33.75], [9.55, 7.79, 34.57], [9.23, 10.24, 33.9], [6.15, 14.32, 34.72], [1.98, 2.53, 35.21], [2.49, 8.69, 35.34], [0.81, 0.18, 35.26], [2.74, 12.75, 35.11], [5.92, 3.17, 35.14], [0.83, 10.77, 35.55], [4.92, 5.93, 35.68], [0.55, 5.2, 52.47], [6.31, 2.54, 53.12], [7.11, 3.66, 51.08], [9.64, 3.62, 51.01], [0.3, 4.87, 49.03], [6.25, 2.45, 49.05], [7.11, 3.66, 47.08], [9.64, 3.63, 47.08], [0.3, 4.86, 45.11], [6.23, 2.43, 45.11], [7.11, 3.66, 43.15], [9.64, 3.63, 43.15], [0.28, 4.85, 41.19], [6.26, 2.42, 41.18], [7.08, 3.75, 39.26], [9.66, 3.62, 39.13], [0.54, 5.11, 37.5], [6.1, 2.44, 37.43], [0.55, 12.39, 52.47], [6.31, 9.73, 53.12], [7.11, 10.85, 51.08], [9.64, 10.81, 51.01], [0.3, 12.06, 49.03], [6.25, 9.65, 49.05], [7.11, 10.86, 47.08], [9.64, 10.83, 47.08], [0.3, 12.05, 45.11], [6.23, 9.63, 45.11], [7.11, 10.86, 43.15], [9.64, 10.83, 43.15], [0.3, 12.03, 41.2], [6.2, 9.65, 41.19], [7.02, 10.75, 39.13], [9.52, 10.7, 39.35], [0.33, 11.95, 37.6], [6.33, 9.67, 37.04], [7.36, 7.6, 52.47], [2.91, 4.93, 53.12], [3.7, 6.05, 51.08], [6.23, 6.02, 51.01], [7.12, 7.27, 49.03], [2.84, 4.85, 49.05], [3.7, 6.06, 47.08], [6.23, 6.03, 47.08], [7.11, 7.26, 45.11], [2.83, 4.83, 45.11], [3.7, 6.06, 43.15], [6.23, 6.03, 43.15], [7.14, 7.32, 41.26], [2.79, 4.82, 41.23], [3.75, 6.19, 39.46], [6.23, 6.07, 39.38], [6.76, 7.26, 37.32], [3.04, 5.0, 37.48], [7.36, 0.41, 52.47], [2.91, 12.12, 53.12], [3.7, 13.25, 51.08], [6.23, 13.21, 51.01], [7.12, 0.08, 49.03], [2.84, 12.04, 49.05], [3.7, 13.25, 47.08], [6.23, 13.22, 47.08], [7.11, 0.07, 45.11], [2.83, 12.02, 45.11], [3.7, 13.25, 43.15], [6.23, 13.22, 43.15], [7.12, 0.04, 41.16], [2.84, 12.05, 41.16], [3.87, 13.39, 39.31], [6.33, 13.22, 39.1], [7.14, 0.18, 37.14], [2.84, 12.0, 37.63], [3.95, 10.0, 52.47], [9.72, 7.33, 53.12], [0.29, 8.45, 51.08], [2.82, 8.41, 51.01], [3.71, 9.67, 49.03], [9.66, 7.25, 49.05], [0.3, 8.46, 47.08], [2.83, 8.43, 47.08], [3.7, 9.66, 45.11], [9.64, 7.23, 45.11], [0.3, 8.46, 43.15], [2.83, 8.43, 43.15], [3.67, 9.67, 41.2], [9.66, 7.21, 41.12], [0.24, 8.41, 39.08], [2.79, 8.46, 39.2], [3.93, 9.72, 37.38], [9.4, 7.11, 37.0], [3.95, 2.81, 52.47], [9.72, 0.14, 53.12], [0.29, 1.26, 51.08], [2.82, 1.22, 51.01], [3.71, 2.47, 49.03], [9.66, 0.06, 49.05], [0.3, 1.27, 47.08], [2.83, 1.24, 47.08], [3.7, 2.47, 45.11], [9.64, 0.04, 45.11], [0.3, 1.27, 43.15], [2.83, 1.24, 43.15], [3.72, 2.49, 41.23], [9.64, 0.02, 41.18], [0.29, 1.22, 39.21], [2.78, 1.25, 39.28], [3.59, 2.59, 37.43], [9.67, 14.29, 37.28]], "relaxed_positions_A": [[0.3, 5.99, 7.36], [9.06, 10.29, 8.47], [4.65, 3.67, 8.25], [7.86, 12.61, 8.19], [9.47, 0.11, 9.04], [7.32, 8.45, 8.58], [8.71, 2.45, 8.6], [4.73, 0.68, 8.96], [1.29, 10.12, 8.86], [1.19, 7.51, 9.11], [3.77, 7.21, 9.7], [2.02, 3.57, 9.83], [4.52, 11.44, 10.33], [6.68, 1.88, 10.18], [1.13, 13.74, 10.64], [6.94, 12.2, 10.73], [2.99, 1.35, 10.82], [8.12, 8.37, 11.04], [3.73, 4.99, 11.17], [10.02, 6.6, 11.31], [4.26, 9.13, 11.46], [6.25, 4.32, 11.0], [8.83, 10.8, 11.98], [7.22, 0.08, 12.11], [9.83, 0.29, 12.65], [9.84, 2.92, 12.7], [6.19, 7.91, 12.82], [2.18, 9.57, 13.09], [3.7, 1.23, 13.32], [1.04, 7.19, 13.56], [3.05, 5.44, 13.72], [7.16, 10.14, 13.94], [1.98, 3.02, 13.95], [0.32, 13.11, 14.57], [5.43, 11.93, 14.57], [8.88, 3.02, 15.18], [3.7, 10.14, 15.19], [7.81, 5.44, 15.41], [9.82, 7.19, 15.57], [7.16, 1.23, 15.81], [8.68, 9.57, 16.04], [4.67, 7.91, 16.31], [1.01, 2.89, 16.43], [1.06, 0.24, 16.52], [3.67, 0.0, 17.01], [2.02, 10.77, 17.16], [4.48, 4.23, 17.55], [6.59, 9.16, 17.65], [0.92, 6.57, 17.81], [6.93, 4.98, 17.89], [2.8, 8.41, 18.16], [7.96, 1.22, 18.24], [3.83, 12.18, 18.5], [9.83, 13.76, 18.59], [4.17, 1.97, 18.75], [6.27, 11.42, 18.84], [8.73, 3.58, 19.23], [7.08, 7.19, 19.38], [9.69, 7.43, 19.88], [9.75, 10.08, 19.96], [6.09, 0.72, 20.08], [2.08, 2.37, 20.36], [3.6, 8.42, 20.59], [0.93, 0.0, 20.83], [2.95, 12.63, 20.99], [7.05, 2.95, 21.21], [1.88, 10.21, 21.22], [0.21, 5.92, 21.83], [5.32, 4.74, 21.83], [8.77, 10.21, 22.44], [3.6, 2.95, 22.45], [7.7, 12.63, 22.68], [9.72, 0.0, 22.83], [7.05, 8.42, 23.07], [8.57, 2.37, 23.3], [4.56, 0.72, 23.58], [0.9, 10.08, 23.7], [0.96, 7.43, 23.78], [3.57, 7.19, 24.28], [1.92, 3.58, 24.43], [4.37, 11.42, 24.82], [6.48, 1.97, 24.91], [0.82, 13.76, 25.08], [6.82, 12.18, 25.16], [2.69, 1.22, 25.42], [7.85, 8.41, 25.51], [3.72, 4.98, 25.77], [9.72, 6.57, 25.85], [4.06, 9.16, 26.01], [6.17, 4.23, 26.11], [8.62, 10.77, 26.5], [6.98, 0.0, 26.65], [9.59, 0.24, 27.14], [9.64, 2.89, 27.23], [5.98, 7.91, 27.35], [1.97, 9.57, 27.63], [3.49, 1.23, 27.86], [0.83, 7.19, 28.09], [2.84, 5.44, 28.25], [6.94, 10.14, 28.48], [1.77, 3.02, 28.48], [0.11, 13.11, 29.1], [5.22, 11.93, 29.1], [8.66, 3.02, 29.71], [3.49, 10.14, 29.72], [7.59, 5.44, 29.94], [9.61, 7.19, 30.1], [6.95, 1.23, 30.34], [8.47, 9.57, 30.57], [4.33, 7.88, 30.85], [0.79, 2.94, 30.97], [0.99, 0.29, 31.0], [3.55, 0.36, 31.77], [1.82, 10.94, 31.6], [4.2, 4.36, 31.87], [6.32, 9.1, 32.07], [0.7, 6.66, 32.52], [6.66, 4.93, 32.31], [2.5, 8.63, 32.67], [7.66, 1.1, 32.88], [4.22, 12.22, 31.78], [9.74, 13.88, 33.07], [4.15, 2.53, 33.74], [5.84, 11.19, 33.44], [8.25, 3.52, 33.89], [7.02, 7.15, 33.73], [9.54, 7.8, 34.56], [9.19, 10.26, 33.9], [6.11, 14.32, 34.71], [1.86, 2.62, 35.32], [2.51, 8.69, 35.35], [0.76, 0.23, 35.27], [2.74, 12.83, 35.13], [5.93, 3.38, 35.22], [0.84, 10.78, 35.51], [4.97, 5.99, 35.7], [0.57, 5.21, 52.48], [6.34, 2.54, 53.13], [7.13, 3.66, 51.09], [9.66, 3.63, 51.02], [0.33, 4.88, 49.04], [6.27, 2.46, 49.06], [7.14, 3.67, 47.09], [9.67, 3.64, 47.09], [0.32, 4.87, 45.12], [6.26, 2.44, 45.12], [7.14, 3.67, 43.16], [9.67, 3.64, 43.16], [0.3, 4.85, 41.17], [6.28, 2.43, 41.2], [7.12, 3.74, 39.27], [9.68, 3.61, 39.13], [0.55, 4.88, 37.26], [6.12, 2.44, 37.45], [0.57, 12.4, 52.48], [6.34, 9.73, 53.13], [7.13, 10.85, 51.09], [9.66, 10.82, 51.02], [0.33, 12.07, 49.04], [6.27, 9.65, 49.06], [7.14, 10.86, 47.09], [9.67, 10.83, 47.09], [0.32, 12.06, 45.12], [6.26, 9.63, 45.12], [7.14, 10.86, 43.16], [9.67, 10.83, 43.16], [0.32, 12.03, 41.2], [6.22, 9.65, 41.2], [7.04, 10.76, 39.13], [9.55, 10.68, 39.37], [0.34, 11.93, 37.58], [6.38, 9.69, 37.03], [7.39, 7.61, 52.48], [2.93, 4.94, 53.13], [3.72, 6.06, 51.09], [6.25, 6.02, 51.02], [7.14, 7.27, 49.04], [2.86, 4.86, 49.06], [3.73, 6.07, 47.09], [6.26, 6.04, 47.09], [7.14, 7.27, 45.12], [2.85, 4.84, 45.12], [3.73, 6.07, 43.16], [6.26, 6.04, 43.16], [7.18, 7.32, 41.25], [2.82, 4.84, 41.24], [3.79, 6.2, 39.44], [6.28, 6.07, 39.38], [6.85, 7.29, 37.33], [3.06, 5.02, 37.48], [7.39, 0.41, 52.48], [2.93, 12.13, 53.13], [3.72, 13.25, 51.09], [6.25, 13.21, 51.02], [7.14, 0.08, 49.04], [2.86, 12.05, 49.06], [3.73, 13.26, 47.09], [6.26, 13.23, 47.09], [7.14, 0.07, 45.12], [2.85, 12.03, 45.12], [3.73, 13.26, 43.16], [6.26, 13.23, 43.16], [7.15, 0.05, 41.16], [2.86, 12.06, 41.18], [3.89, 13.4, 39.31], [6.35, 13.23, 39.12], [7.14, 0.18, 37.12], [2.86, 12.02, 37.62], [3.98, 10.0, 52.48], [9.75, 7.34, 53.13], [0.32, 8.46, 51.09], [2.84, 8.42, 51.02], [3.73, 9.67, 49.04], [9.68, 7.25, 49.06], [0.32, 8.46, 47.09], [2.85, 8.43, 47.09], [3.73, 9.66, 45.12], [9.67, 7.24, 45.12], [0.32, 8.46, 43.16], [2.85, 8.43, 43.16], [3.7, 9.68, 41.2], [9.69, 7.22, 41.13], [0.27, 8.38, 39.05], [2.82, 8.48, 39.2], [3.97, 9.73, 37.36], [9.44, 7.03, 36.98], [3.98, 2.81, 52.48], [9.75, 0.14, 53.13], [0.32, 1.27, 51.09], [2.84, 1.23, 51.02], [3.73, 2.48, 49.04], [9.68, 0.06, 49.06], [0.32, 1.27, 47.09], [2.85, 1.24, 47.09], [3.73, 2.47, 45.12], [9.67, 0.04, 45.12], [0.32, 1.27, 43.16], [2.85, 1.24, 43.16], [3.74, 2.5, 41.22], [9.67, 0.02, 41.19], [0.29, 1.23, 39.21], [2.8, 1.25, 39.29], [3.61, 2.62, 37.47], [9.65, 14.26, 37.29]], "largest_force_eV_per_A": 0.036}, "notes_on_the_results": {"warnings": ["The slab of Ga₇Te₁₀ carries a field, by which its levels are put 0.66 eV lower at the interface than in its middle. The values are less sure for that.", "Alone, the slab of Ga₇Te₁₀ has states deep in its gap, as a face that isn't fully reconstructed does. Its bare levels, the dipole and the work may therefore be far from a real surface's, and so may the line-up where the crystals hardly bond.", "The joined cell has next to no gap in r²SCAN, so the offsets depend on how the states there are filled.", "The joined cell has rearranged, moving an atom of Te in Ga₇Te₁₀ by 1.4 Å, and another search could end elsewhere."]}, "run_times": ["structure search with the learned potential PET-MAD and D3 (244 atoms): 600 s on 16 vCPUs (AMD EPYC).", "r²SCAN+rVV10 potentials and edges of a bulk crystal in our DFT code, 2 runs (2 to 34 atoms): 4 to 32 s each on 16 vCPUs (AMD EPYC, Intel Xeon).", "HSE06 band edges of a bulk crystal in our DFT code (34 atoms): 57 s on 60 vCPUs (AMD EPYC).", "HSE06 band edges of a bulk crystal in our DFT code (2 atoms): 6 s on 16 vCPUs (AMD EPYC).", "r²SCAN+rVV10 relaxation of a slab in our DFT code, 3 runs (108 to 244 atoms): 106 to 1,851 s each on 16 vCPUs (AMD EPYC, Intel Xeon).", "r²SCAN+rVV10 single point of a slab in our DFT code, 3 runs (108 to 244 atoms): 52 to 497 s each on 16 vCPUs (AMD EPYC, Intel Xeon)."]}